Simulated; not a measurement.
{"formula": "Au2SeCl2", "space_group": "P-1", "property": "band gap", "method": {"name": "HSE06, without phonons or spin–orbit coupling, but for the values that name the coupling", "program": "dft", "known_error": "In our tests on 27 semiconductors to which it gave under 1 eV, HSE06 missed the measured gap by 0.2 eV on average."}, "notes": ["HSE06's band edges were sought on its k-mesh, at points where the ground state's bands lie at or near their edges, and where its own levels pointed to a narrower gap. So a place that symmetry doesn't fix is usually taken from those bands, and is only rough.", "The change that spin–orbit coupling makes to the gap is from HSE06 made self-consistent with it.", "Coordinates of k are in the reciprocal axes of the conventional cell."], "structure": {"cell": {"a": 3.655, "b": 7.216, "c": 9.129, "alpha": 84.2, "beta": 78.15, "gamma": 80.36}, "sites": [["Au", "2i", 0.0791, 0.3645, 0.3428], ["Au", "2i", 0.2341, 0.7496, 0.9927], ["Se", "2i", 0.403, 0.4962, 0.8234], ["Cl", "2i", 0.0768, 0.9722, 0.1784], ["Cl", "2i", 0.4234, 0.7686, 0.4977]], "relaxed_in": "r²SCAN+rVV10", "starting_structure": "a guess, made by putting other elements into another crystal's structure, and relaxing or resizing it with learned potentials"}, "values": {"band_gap_eV": 0.48, "gap_type": "indirect", "valence_top_at": "zone-boundary point k = (0, 0, 0.5)", "conduction_bottom_at": "near k = (−0.25, 0.33, 0.35)", "least_direct_gap_eV": 1.26, "least_direct_gap_at": "near k = (0.09, −0.05, 0.11)", "band_gap_with_spin_orbit_eV": 0.52, "least_direct_gap_with_spin_orbit_eV": 1.27}, "ground_state": {"method": "r²SCAN+rVV10", "program": "dft", "energy_above_hull_meV_per_atom": 0, "band_gap_eV": 0.26, "band_gap_with_spin_orbit_eV": 0.28, "magnetic_order": "none"}, "run_times": {"this_property": ["HSE06 single point with band energies (10 atoms, 96 k-points, bands at 7 k-points): 24 s on 32 vCPUs (Intel Xeon).", "HSE06 single point with band energies (10 atoms, 20 k-points, bands at 3 k-points): 10 s on 16 vCPUs (AMD EPYC).", "HSE06+SOC single point with band energies (10 atoms, 20 k-points, bands at 3 k-points): 96 s on 16 vCPUs (Intel Xeon).", "Together these used 41 vCPU-minutes."]}}